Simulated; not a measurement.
{"series": "Reactions with CO in the gas: abstraction, at a precursor's O", "what_changes": "the precursor, which may be a fragment of one or the product of its earlier exchanges, and may never have been made", "about": "These values are gathered from the members' own records, and the series may have further members that aren't given here. A pair of members is compared in the methods that have both. The methods disagree on it if two put it in opposite orders, each by more than any stated margin, and it's otherwise too close to tell if one is within that margin. Signs are counted likewise. A percentage is null where the mean size is within the margin. Agreement between methods doesn't show that they're right.", "quantities": [{"quantity": "the reaction's enthalpy at 298 K, in kJ/mol", "methods_and_checks": ["Single points in def2-TZVPD in PySCF, on ωB97X-D3(BJ) structures (or in a few cases ωB97X-V's) that the learned potential OrbMol-v2 proposed, with harmonic thermal terms. Each is one reaction of free molecules in the gas, which was listed by rule, and the pair may react faster in another way. Against measurements on small molecules, ωB97M-V missed three of our five marks. Its reaction enthalpies are off by 7 kJ/mol on average (8%) in 27 cases with no transition metal, which passed, and by 20 (24%) in 14 with one, which missed. Its 16 rates of abstraction are off threefold on average, which passed. Its 12 other rates are off twentyfold, and their changes between like cases by 106%, which missed. The worst are its only two of transition metals: Ti(NMe2)4 with NH3 is ten million times too slow, for no known reason, and Fe(CO)4 with H2, which changes spin, 20,000 times too fast. Its 20 activation energies are off by 7 kJ/mol (42%), which missed. In that order CCSD(T), which lacks that Ti case, is off by 6%, 16%, elevenfold, eightfold and 21%. Four more cases have no calculated rate. Nearly all the rates are of silanes and germanes, and none is of Mo, W, Ru, Rh or Ir, nor of an exchange between centres, a silylation, an addition to an oxo or a transfer of O."], "members": [{"member": "CrO2Cl2 + CO → CrOCl2 + CO2 (CrOCl2 as a triplet)", "note": "Its own record has doubts.", "ωB97M-V": -218.5, "PW6B95-D3(BJ)": -221.5, "PBE0-D3(BJ)": -226.8, "r²SCAN-D4": -128.4}, {"member": "MoO2(acac)2 + CO → MoO(acac)2 + CO2 (acac is acetylacetonate, C5H7O2)", "note": "Its own record has doubts.", "ωB97M-V": -42.2, "PW6B95-D3(BJ)": -38.4, "PBE0-D3(BJ)": -40.8, "r²SCAN-D4": 20.8}, {"member": "MoO2Br2 + CO → MoOBr2 + CO2 (MoOBr2 as a triplet)", "note": "Its own record has doubts.", "ωB97M-V": 23.4, "PW6B95-D3(BJ)": 24.2, "PBE0-D3(BJ)": 11.2, "r²SCAN-D4": 52.0}, {"member": "MoO2Cl2 + CO → MoOCl2 + CO2 (MoOCl2 as a triplet)", "note": "Its own record has doubts.", "ωB97M-V": 28.2, "PW6B95-D3(BJ)": 27.7, "PBE0-D3(BJ)": 15.0, "r²SCAN-D4": 55.4}, {"member": "MoO2F2 + CO → MoOF2 + CO2 (MoOF2 as a triplet)", "note": "Its own record has doubts.", "ωB97M-V": 58.4, "PW6B95-D3(BJ)": 54.1, "PBE0-D3(BJ)": 42.2, "r²SCAN-D4": 82.0}, {"member": "MoO2I2 + CO → MoOI2 + CO2 (MoOI2 as a triplet)", "note": "Its own record has doubts.", "ωB97M-V": 20.2, "PW6B95-D3(BJ)": 22.3, "PBE0-D3(BJ)": 8.8, "r²SCAN-D4": 48.6}, {"member": "MoO3 + CO → MoO2 + CO2 (MoO2 as a triplet)", "note": "Its own record has doubts.", "ωB97M-V": 22.5, "PW6B95-D3(BJ)": 14.6, "PBE0-D3(BJ)": -2.6, "r²SCAN-D4": 20.3}, {"member": "MoOCl3 + CO → MoCl3 + CO2 (MoCl3 as a quartet)", "note": "Its own record has doubts.", "ωB97M-V": 28.6, "PW6B95-D3(BJ)": 26.3, "PBE0-D3(BJ)": 8.1, "r²SCAN-D4": 38.2}, {"member": "MoOCl4 + CO → MoCl4 + CO2 (MoCl4 as a triplet)", "note": "Its own record has doubts.", "ωB97M-V": -113.5, "PW6B95-D3(BJ)": -113.1, "PBE0-D3(BJ)": -124.9, "r²SCAN-D4": -81.1}, {"member": "MoOF4 + CO → MoF4 + CO2 (MoF4 as a triplet)", "note": "Its own record has doubts.", "ωB97M-V": 8.4, "PW6B95-D3(BJ)": 0.4, "PBE0-D3(BJ)": -5.8, "r²SCAN-D4": 53.2}, {"member": "OsO4 + CO → OsO3 + CO2", "note": "Its own record has doubts.", "ωB97M-V": -143.3, "PW6B95-D3(BJ)": -131.6, "PBE0-D3(BJ)": -129.2, "r²SCAN-D4": -82.6}, {"member": "RuO4 + CO → RuO3 + CO2", "note": "Its own record has doubts.", "ωB97M-V": -214.2, "PW6B95-D3(BJ)": -195.2, "PBE0-D3(BJ)": -189.5, "r²SCAN-D4": -123.4}, {"member": "RuOF4 + CO → RuF4 + CO2 (RuF4 as a quintet)", "ωB97M-V": -230.7, "PW6B95-D3(BJ)": -232.4, "PBE0-D3(BJ)": -251.1, "r²SCAN-D4": -208.8}, {"member": "VOCl3 + CO → VCl3 + CO2 (VCl3 as a triplet)", "note": "Its own record has doubts.", "ωB97M-V": -54.0, "PW6B95-D3(BJ)": -58.9, "PBE0-D3(BJ)": -64.0, "r²SCAN-D4": 12.2}, {"member": "WO2Cl2 + CO → WOCl2 + CO2 (WOCl2 as a triplet)", "note": "Its own record has doubts.", "ωB97M-V": 118.6, "PW6B95-D3(BJ)": 114.9, "PBE0-D3(BJ)": 96.3, "r²SCAN-D4": 120.2}, {"member": "WO3 + CO → WO2 + CO2", "note": "Its own record has doubts.", "ωB97M-V": 42.9, "PW6B95-D3(BJ)": 36.6, "PBE0-D3(BJ)": 23.4, "r²SCAN-D4": 37.0}, {"member": "WOCl4 + CO → WCl4 + CO2 (WCl4 as a triplet)", "note": "Its own record has doubts.", "ωB97M-V": 21.6, "PW6B95-D3(BJ)": 17.5, "PBE0-D3(BJ)": 0.8, "r²SCAN-D4": 29.7}, {"member": "WOF4 + CO → WF4 + CO2", "note": "Its own record has doubts.", "ωB97M-V": 134.6, "PW6B95-D3(BJ)": 133.0, "PBE0-D3(BJ)": 131.3, "r²SCAN-D4": 157.6}], "agreement": {"margin": 4.0, "all methods": {"on_each_member's_sign": {"agree": 13, "disagree": 3, "too_close_to_tell": 2}, "on_each_pair's_order": {"agree": 130, "disagree": 10, "too_close_to_tell": 13}}, "PW6B95-D3(BJ) against ωB97M-V": {"on_each_member's_sign": {"agree": 17, "disagree": 0, "too_close_to_tell": 1}, "on_each_pair's_order": {"agree": 143, "disagree": 0, "too_close_to_tell": 10}, "mean_difference": -0.583, "mean_absolute_difference_as_percent_of_the_mean_size": 5.7, "mean_absolute_difference_in_changes_between_members_as_percent_of_their_mean_size": 5.6}, "PBE0-D3(BJ) against ωB97M-V": {"on_each_member's_sign": {"agree": 15, "disagree": 1, "too_close_to_tell": 2}, "on_each_pair's_order": {"agree": 142, "disagree": 0, "too_close_to_tell": 11}, "mean_difference": -10.5, "mean_absolute_difference_as_percent_of_the_mean_size": 17.7, "mean_absolute_difference_in_changes_between_members_as_percent_of_their_mean_size": 10.9}, "r²SCAN-D4 against ωB97M-V": {"on_each_member's_sign": {"agree": 16, "disagree": 2}, "on_each_pair's_order": {"agree": 130, "disagree": 10, "too_close_to_tell": 13}, "mean_difference": 34.0, "mean_absolute_difference_as_percent_of_the_mean_size": 41.2, "mean_absolute_difference_in_changes_between_members_as_percent_of_their_mean_size": 27.0}}}, {"quantity": "the enthalpy of the fastest path's highest saddle over the free reactants at 298 K, in kJ/mol", "methods_and_checks": ["Single points in def2-TZVPD in PySCF, on ωB97X-D3(BJ) structures (or in a few cases ωB97X-V's) that the learned potential OrbMol-v2 proposed, with harmonic thermal terms. Each is one reaction of free molecules in the gas, which was listed by rule, and the pair may react faster in another way. Against measurements on small molecules, ωB97M-V missed three of our five marks. Its reaction enthalpies are off by 7 kJ/mol on average (8%) in 27 cases with no transition metal, which passed, and by 20 (24%) in 14 with one, which missed. Its 16 rates of abstraction are off threefold on average, which passed. Its 12 other rates are off twentyfold, and their changes between like cases by 106%, which missed. The worst are its only two of transition metals: Ti(NMe2)4 with NH3 is ten million times too slow, for no known reason, and Fe(CO)4 with H2, which changes spin, 20,000 times too fast. Its 20 activation energies are off by 7 kJ/mol (42%), which missed. In that order CCSD(T), which lacks that Ti case, is off by 6%, 16%, elevenfold, eightfold and 21%. Four more cases have no calculated rate. Nearly all the rates are of silanes and germanes, and none is of Mo, W, Ru, Rh or Ir, nor of an exchange between centres, a silylation, an addition to an oxo or a transfer of O."], "members": [{"member": "CrO2Cl2 + CO → CrOCl2 + CO2 (CrOCl2 as a triplet)", "note": "Its own record has doubts.", "ωB97M-V": 83.3, "PW6B95-D3(BJ)": 71.3, "PBE0-D3(BJ)": 62.7, "r²SCAN-D4": 58.3}, {"member": "MoO2(acac)2 + CO → MoO(acac)2 + CO2 (acac is acetylacetonate, C5H7O2)", "note": "Its own record has doubts.", "ωB97M-V": 131.6, "PW6B95-D3(BJ)": 113.0, "PBE0-D3(BJ)": 100.4, "r²SCAN-D4": 83.9}, {"member": "MoO2Br2 + CO → MoOBr2 + CO2 (MoOBr2 as a triplet)", "note": "Its own record has doubts.", "ωB97M-V": 129.5, "PW6B95-D3(BJ)": 112.5, "PBE0-D3(BJ)": 96.6, "r²SCAN-D4": 90.8}, {"member": "MoO2Cl2 + CO → MoOCl2 + CO2 (MoOCl2 as a triplet)", "note": "Its own record has doubts.", "ωB97M-V": 130.6, "PW6B95-D3(BJ)": 114.3, "PBE0-D3(BJ)": 98.3, "r²SCAN-D4": 91.7}, {"member": "MoO2F2 + CO → MoOF2 + CO2 (MoOF2 as a triplet)", "note": "Its own record has doubts.", "ωB97M-V": 122.1, "PW6B95-D3(BJ)": 107.6, "PBE0-D3(BJ)": 91.3, "r²SCAN-D4": 82.9}, {"member": "MoO2I2 + CO → MoOI2 + CO2 (MoOI2 as a triplet)", "note": "Its own record has doubts.", "ωB97M-V": 125.1, "PW6B95-D3(BJ)": 107.8, "PBE0-D3(BJ)": 92.4, "r²SCAN-D4": 88.6}, {"member": "MoO3 + CO → MoO2 + CO2 (MoO2 as a triplet)", "note": "Its own record has doubts.", "ωB97M-V": -44.8, "PW6B95-D3(BJ)": -53.6, "PBE0-D3(BJ)": -69.1, "r²SCAN-D4": -71.4}, {"member": "MoOCl3 + CO → MoCl3 + CO2 (MoCl3 as a quartet)", "note": "Its own record has doubts.", "ωB97M-V": 145.5, "PW6B95-D3(BJ)": 123.2, "PBE0-D3(BJ)": 105.2, "r²SCAN-D4": 93.7}, {"member": "MoOCl4 + CO → MoCl4 + CO2 (MoCl4 as a triplet)", "note": "Its own record has doubts.", "ωB97M-V": 163.5, "PW6B95-D3(BJ)": 143.2, "PBE0-D3(BJ)": 127.0, "r²SCAN-D4": 121.5}, {"member": "MoOF4 + CO → MoF4 + CO2 (MoF4 as a triplet)", "note": "Its own record has doubts.", "ωB97M-V": 198.2, "PW6B95-D3(BJ)": 177.2, "PBE0-D3(BJ)": 165.2, "r²SCAN-D4": 152.9}, {"member": "OsO4 + CO → OsO3 + CO2", "note": "Its own record has doubts.", "ωB97M-V": 169.1, "PW6B95-D3(BJ)": 149.2, "PBE0-D3(BJ)": 138.4, "r²SCAN-D4": 120.3}, {"member": "RuO4 + CO → RuO3 + CO2", "note": "Its own record has doubts.", "ωB97M-V": 107.7, "PW6B95-D3(BJ)": 95.2, "PBE0-D3(BJ)": 87.2, "r²SCAN-D4": 72.9}, {"member": "VOCl3 + CO → VCl3 + CO2 (VCl3 as a triplet)", "note": "Its own record has doubts.", "ωB97M-V": 150.8, "PW6B95-D3(BJ)": 132.4, "PBE0-D3(BJ)": 121.7, "r²SCAN-D4": 110.4}, {"member": "WO2Cl2 + CO → WOCl2 + CO2 (WOCl2 as a triplet)", "note": "Its own record has doubts.", "ωB97M-V": 112.5, "PW6B95-D3(BJ)": 96.8, "PBE0-D3(BJ)": 80.2, "r²SCAN-D4": 75.0}, {"member": "WOCl4 + CO → WCl4 + CO2 (WCl4 as a triplet)", "note": "Its own record has doubts.", "ωB97M-V": 166.5, "PW6B95-D3(BJ)": 145.9, "PBE0-D3(BJ)": 128.8, "r²SCAN-D4": 123.7}, {"member": "WOF4 + CO → WF4 + CO2", "note": "Its own record has doubts.", "ωB97M-V": 174.0, "PW6B95-D3(BJ)": 156.0, "PBE0-D3(BJ)": 138.7, "r²SCAN-D4": 129.1}], "agreement": {"margin": 4.0, "all methods": {"on_each_member's_sign": {"agree": 16, "disagree": 0}, "on_each_pair's_order": {"agree": 105, "disagree": 2, "too_close_to_tell": 13}}, "PW6B95-D3(BJ) against ωB97M-V": {"on_each_member's_sign": {"agree": 16, "disagree": 0}, "on_each_pair's_order": {"agree": 113, "disagree": 0, "too_close_to_tell": 7}, "mean_difference": -17.1, "mean_absolute_difference_as_percent_of_the_mean_size": 12.7, "mean_absolute_difference_in_changes_between_members_as_percent_of_their_mean_size": 7.9}, "PBE0-D3(BJ) against ωB97M-V": {"on_each_member's_sign": {"agree": 16, "disagree": 0}, "on_each_pair's_order": {"agree": 112, "disagree": 1, "too_close_to_tell": 7}, "mean_difference": -31.3, "mean_absolute_difference_as_percent_of_the_mean_size": 23.2, "mean_absolute_difference_in_changes_between_members_as_percent_of_their_mean_size": 11.5}, "r²SCAN-D4 against ωB97M-V": {"on_each_member's_sign": {"agree": 16, "disagree": 0}, "on_each_pair's_order": {"agree": 106, "disagree": 1, "too_close_to_tell": 13}, "mean_difference": -40.1, "mean_absolute_difference_as_percent_of_the_mean_size": 29.7, "mean_absolute_difference_in_changes_between_members_as_percent_of_their_mean_size": 15.4}}}]}